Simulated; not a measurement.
{"material": "Fm-3m Au(111) on Fm-3m Ba₂MgWO₆(111)", "family": "metals on semiconductors and insulators", "design": {"substrate": "Ba2MgWO6", "film": "Au", "fit": 1}, "method": "One abrupt interface between two stoichiometric slabs in vacuum, at 0 K, with the film strained to the substrate. Each crystal was relaxed beforehand in r²SCAN+rVV10 in VASP. The learned potential PET-MAD ranked its faces and endings, and with D3 chose the arrangement, and but for a ferromagnet set the film's thinning and inner displacements and each slab's far face, which DFT holds as they are. r²SCAN+rVV10 in our DFT code (PAW, 480 eV, dipole correction) relaxed up to 6 Å on each side of the interface, and the same atoms of each slab alone, for up to three pairs of endings. The values are those of the pair with the highest work of separation less what its two cuts cost in the potential. Band edges are those of the unstrained bulk crystals in HSE06, plus any spin–orbit shift from r²SCAN in VASP, lined up by the atoms' potentials in each slab's middle, and followed to the interface along any field there.", "check_against_measurements": {"summary": "The barriers were compared with published measurements on 249 pairs, whatever face was measured and with a pair's two barriers related by its measured gap, and were 0.45 eV off for electrons and 0.53 for holes (root mean square), with the largest misses on wide gaps. Their differences between two substrates under one metal beat predicting none, though for electrons only narrowly without the gaps of over 5 eV, but those between two metals on one substrate didn't: they were 0.44 eV off against 0.38, though 70% of those measured at 0.2 eV or more had the right sign. The works were compared with those of 62 pairs, mostly from liquid drops on ceramics or glass and then raised by 28% (the median by which the solid metals' calculated surface energies exceed their liquids' measured surface tensions), and were 0.76 J/m² too high on average, most of all on nitrides, SiC and diamond, and their differences were worse than predicting none (1.04 against 0.54 J/m²). The dipole is unchecked. Where two metals' barriers were calculated to differ by 0.65 eV or more, the measured difference was typically a third of that, so a ranking of metals is the calculation's, and may not hold in real contacts. The 25 electron barriers that were calculated at 0.6 eV or less, with 1.5 eV or more for holes, were 0.5 eV too low on average. About a fifth of the library was added after this comparison: most of its magnets, ordered alloys and semimetals, every crystal of over 24 atoms, and those with Pr, Nd or a noble gas. Eleven electron barriers with those metals, seven of them Cr's, were then 0.77 eV off, or 0.43 without Cr on BN, which was 2.2 eV too low. Three more were stopped unfinished.", "properties": {"electron barrier": {"bar": "missed, with an error in a change of substrate of 0.63 eV, against a bar of 0.40 and 1.31 for predicting no change", "least_change_taken_as_resolved": "0.65 eV"}, "hole barrier": {"bar": "missed, with an error in a change of substrate of 0.80 eV, against a bar of 0.40 and 1.71 for predicting no change", "least_change_taken_as_resolved": "0.8 eV"}}, "failed": {"a barrier's change between two metals on one substrate": "an error of 0.44 eV, against a bar of 0.40 and 0.38 for predicting no change", "work of separation": "an error in a change of 1.04 J/m², against a bar of 0.45 and 0.54 for predicting no change"}}, "warnings": ["Ba₂MgWO₆'s bare levels, and so the dipole, are those of its partly filled plane, and may be far from a real surface's.", "Nothing tests whether the two crystals would react, or whether this interface could be grown. Other faces, endings or oxygen contents can give very different values."], "caution": "Some of these results are doubtful; see the notes after them.", "substrate": {"formula": "Ba2MgWO6", "space_group": "Fm-3m", "lattice_lengths_A": [8.076, 8.076, 8.076], "face": "(111)", "cells_in_the_ending": 2, "outer_planes_before_relaxing": "Mg, Ba₂O₆ at 1.2 Å, W₂ at 2.3 Å", "hse06_gap_eV": 4.29, "spin_orbit_coupling_included": true, "bare_ionisation_energy_eV": 5.01, "bare_electron_affinity_eV": 0.72}, "film": {"formula": "Au", "space_group": "Fm-3m", "lattice_lengths_A": [4.112, 4.112, 4.112], "face": "(111)", "cells_in_the_ending": 1, "outer_planes_before_relaxing": "Au, Au at 2.4 Å", "bare_work_function_eV": 5.25}, "fit": "8 cells of Au(111) on 2 of Ba₂MgWO₆(111), with [10-1] along [1-10], in 56.5 Å² and 120 atoms; the film is strained by −1.8% and −1.8% in the plane and +2.5% along its normal", "values": {"electron_barrier_eV": 2.69, "hole_barrier_eV": 1.6, "work_of_separation_J_per_m2": 0.86, "shortest_distance_across_A": 2.75, "interface_dipole_eV": 1.84}, "standard_errors": {}, "definitions": {"electron_barrier_eV": "The substrate's conduction edge less the Fermi level.", "hole_barrier_eV": "The Fermi level less the substrate's valence edge.", "work_of_separation_J_per_m2": "The energy to part the interface into two relaxed slabs, with the film still strained.", "shortest_distance_across_A": "The shortest distance between an atom of the substrate and one of the film.", "interface_dipole_eV": "How far joining raises the film's levels against the substrate's, from where a common vacuum level puts them."}, "search": ["the learned potential PET-MAD, with D3's dispersion, relaxed 32 placings, and has a work of separation of 0.87 J/m² for this one", "Ba₂MgWO₆(111) is made neutral by a partly filled outer plane, and ends, before relaxing and in 2 cells of its face, in Mg, Ba₂O₆ at 1.2 Å, W₂ at 2.3 Å"], "other_endings": [], "bonding": "shortest distance across 2.75 Å (Au–O, the film's atom first); contacts within 1.17 times their covalent radii and 0.7 Å of both atoms' shortest: Au–Mg 5.3 per nm² at 2.77–2.81 Å, Au–Ba 3.5 per nm² at 3.18–3.24 Å", "structure": {"cell_A": [[-2.855, 4.945, 0.0], [-8.566, -4.945, 0.0], [0.0, 0.0, 43.2]], "symbols": "Mg Ba Ba O O O O O O W W O O O O O O Ba Ba Mg Mg Ba Ba O O O O O O W W O O O O O O Ba Ba Mg Mg Ba Ba O O O O O O W W O O O O O O Ba Ba Mg Mg Ba Ba O O O O O O W W O O O O O O Ba Ba Mg Au Au Au Au Au Au Au Au Au Au Au Au Au Au Au Au Au Au Au Au Au Au Au Au Au Au Au Au Au Au Au Au Au Au Au Au Au Au Au Au", "substrate_atoms": 80, "positions_from_the_learned_potential_A": [[-2.86, -1.65, 6.65], [-11.29, 0.07, 7.3], [-5.85, -0.08, 7.42], [-7.06, -2.51, 7.43], [-8.56, 0.09, 7.43], [-7.22, 2.43, 7.27], [-4.2, 2.42, 7.22], [-2.86, 0.1, 7.21], [-1.51, 2.43, 7.37], [-8.6, 1.63, 8.43], [-2.82, 1.67, 8.38], [-7.16, 0.88, 9.58], [-5.67, -1.7, 9.58], [-9.94, 0.85, 9.59], [-1.5, 0.82, 9.51], [-2.89, 3.23, 9.52], [-4.24, 0.85, 9.49], [-5.73, 3.28, 9.73], [-8.56, -1.64, 9.57], [-11.42, 0.0, 10.78], [-5.71, -0.0, 10.77], [-8.57, 1.65, 11.96], [-2.86, 1.65, 11.96], [-4.22, -0.86, 12.01], [-5.71, 1.72, 12.01], [-1.49, -0.86, 12.01], [-9.93, -0.86, 12.01], [-8.57, -3.22, 12.01], [-7.2, -0.86, 12.01], [-2.86, -1.65, 13.12], [-8.57, -1.65, 13.12], [-4.35, 2.51, 14.24], [-2.86, -0.07, 14.24], [-4.22, -2.44, 14.24], [-7.2, -2.44, 14.24], [-8.57, -0.07, 14.24], [-9.93, -2.44, 14.24], [-11.42, -0.0, 14.29], [-5.71, -0.0, 14.29], [-5.71, -3.3, 15.45], [-2.86, 1.65, 15.45], [-2.86, -1.65, 16.62], [-8.57, -1.65, 16.62], [-1.36, 0.79, 16.67], [-2.86, 3.37, 16.67], [-7.2, -4.16, 16.67], [-7.08, 0.79, 16.67], [-5.71, -1.58, 16.67], [-4.35, 0.79, 16.67], [-11.42, -0.0, 17.78], [-5.71, -0.0, 17.78], [-10.06, -0.79, 18.9], [-8.57, -3.37, 18.9], [-1.36, -0.79, 18.9], [-4.35, -0.79, 18.9], [-5.71, 1.58, 18.9], [-7.08, -0.79, 18.9], [-5.71, -3.3, 18.95], [-2.86, 1.65, 18.95], [-2.86, -1.65, 20.15], [-8.57, -1.65, 20.15], [-2.86, 4.94, 21.38], [-5.7, 0.01, 21.24], [-7.07, -2.49, 21.35], [-8.57, 0.07, 21.34], [-4.34, -2.5, 21.33], [-4.24, 2.43, 21.3], [-2.87, 0.06, 21.3], [-1.49, 2.44, 21.32], [-5.72, -3.3, 22.5], [-2.84, 1.66, 22.48], [-7.17, 0.85, 23.55], [-5.68, -1.7, 23.56], [-7.02, -4.05, 23.56], [-1.54, 0.86, 23.52], [-2.87, 3.19, 23.51], [-4.26, 0.85, 23.53], [-2.75, -1.58, 23.51], [-8.68, -1.7, 23.59], [-5.71, -0.0, 24.43], [-7.13, -0.87, 36.55], [-8.56, -1.69, 34.05], [-8.56, -0.04, 31.61], [-7.14, -0.87, 29.21], [-8.58, -1.71, 26.82], [-4.28, -0.87, 36.55], [-5.71, -1.69, 34.05], [-5.71, -0.04, 31.61], [-4.28, -0.87, 29.21], [-5.72, -1.71, 26.72], [-8.56, 1.61, 36.55], [-9.99, 0.78, 34.05], [-7.14, -2.52, 31.61], [-8.58, 1.6, 29.16], [-10.01, 0.76, 26.59], [-5.7, 1.61, 36.55], [-7.13, 0.78, 34.05], [-7.14, 2.43, 31.61], [-5.71, 1.6, 29.21], [-7.16, 0.77, 26.73], [-2.85, 1.61, 36.55], [-4.28, 0.78, 34.05], [-4.28, 2.43, 31.61], [-2.84, 1.61, 29.13], [-4.26, 0.78, 26.71], [-8.56, -3.34, 36.55], [-1.42, 0.78, 34.05], [-1.42, 2.43, 31.61], [-8.57, -3.36, 29.17], [-1.43, 0.77, 26.58], [-4.28, 4.08, 36.55], [-5.71, 3.25, 34.05], [-2.85, -0.04, 31.61], [-4.27, 4.08, 29.16], [-5.71, 3.24, 26.81], [-9.99, -0.87, 36.55], [-2.85, 3.25, 34.05], [-2.85, 4.9, 31.61], [-10.01, -0.87, 29.17], [-2.86, 3.25, 26.58]], "relaxed_positions_A": [[-2.86, -1.65, 6.65], [-11.29, 0.07, 7.3], [-5.85, -0.08, 7.42], [-7.06, -2.51, 7.43], [-8.56, 0.09, 7.43], [-7.22, 2.43, 7.27], [-4.2, 2.42, 7.22], [-2.86, 0.1, 7.21], [-1.51, 2.43, 7.37], [-8.6, 1.63, 8.43], [-2.82, 1.67, 8.38], [-7.16, 0.88, 9.58], [-5.67, -1.7, 9.58], [-9.94, 0.85, 9.59], [-1.5, 0.82, 9.51], [-2.89, 3.23, 9.52], [-4.24, 0.85, 9.49], [-5.73, 3.28, 9.73], [-8.56, -1.64, 9.57], [-11.42, 0.0, 10.78], [-5.71, -0.0, 10.77], [-8.57, 1.65, 11.96], [-2.86, 1.65, 11.96], [-4.22, -0.86, 12.01], [-5.71, 1.72, 12.01], [-1.49, -0.86, 12.01], [-9.93, -0.86, 12.01], [-8.57, -3.22, 12.01], [-7.2, -0.86, 12.01], [-2.86, -1.65, 13.12], [-8.57, -1.65, 13.12], [-4.35, 2.51, 14.24], [-2.86, -0.07, 14.24], [-4.22, -2.44, 14.24], [-7.2, -2.44, 14.24], [-8.57, -0.07, 14.24], [-9.93, -2.44, 14.24], [-11.42, 0.0, 14.29], [-5.71, 0.0, 14.29], [-5.71, -3.3, 15.45], [-2.86, 1.65, 15.45], [-2.86, -1.65, 16.62], [-8.57, -1.65, 16.62], [-1.36, 0.79, 16.67], [-2.86, 3.37, 16.67], [-7.2, -4.16, 16.67], [-7.08, 0.79, 16.67], [-5.71, -1.58, 16.67], [-4.35, 0.79, 16.67], [-11.42, 0.0, 17.78], [-5.71, 0.0, 17.78], [-10.06, -0.79, 18.9], [-8.57, -3.37, 18.9], [-1.36, -0.79, 18.9], [-4.35, -0.79, 18.9], [-5.71, 1.58, 18.9], [-7.08, -0.79, 18.9], [-5.71, -3.3, 18.95], [-2.86, 1.65, 18.95], [-2.85, -1.65, 20.13], [-8.57, -1.65, 20.12], [-2.87, 4.93, 21.36], [-5.7, 0.01, 21.21], [-7.09, -2.51, 21.38], [-8.58, 0.06, 21.37], [-4.34, -2.51, 21.36], [-4.23, 2.44, 21.35], [-2.86, 0.06, 21.34], [-1.48, 2.44, 21.37], [-5.73, -3.31, 22.5], [-2.83, 1.66, 22.52], [-7.17, 0.86, 23.56], [-5.69, -1.71, 23.57], [-7.0, -4.05, 23.63], [-1.54, 0.86, 23.59], [-2.88, 3.18, 23.59], [-4.25, 0.84, 23.55], [-2.78, -1.61, 23.48], [-8.64, -1.7, 23.55], [-5.71, -0.01, 24.41], [-7.07, -0.83, 36.37], [-8.5, -1.65, 33.87], [-8.5, -0.0, 31.43], [-7.13, -0.86, 29.07], [-8.6, -1.7, 26.73], [-4.22, -0.83, 36.37], [-5.65, -1.65, 33.87], [-5.65, -0.0, 31.43], [-4.26, -0.85, 29.08], [-5.74, -1.71, 26.63], [-8.5, 1.65, 36.37], [-9.93, 0.82, 33.87], [-7.08, -2.48, 31.43], [-8.58, 1.61, 29.03], [-10.03, 0.77, 26.37], [-5.64, 1.65, 36.37], [-7.07, 0.82, 33.87], [-7.08, 2.47, 31.43], [-5.69, 1.62, 29.08], [-7.18, 0.78, 26.64], [-2.79, 1.65, 36.37], [-4.22, 0.82, 33.87], [-4.22, 2.47, 31.43], [-2.81, 1.64, 28.97], [-4.28, 0.79, 26.64], [-8.5, -3.3, 36.37], [-1.36, 0.82, 33.87], [-1.36, 2.47, 31.43], [-8.55, -3.36, 29.0], [-1.45, 0.78, 26.37], [-4.22, 4.12, 36.37], [-5.65, 3.29, 33.87], [-2.79, -0.0, 31.43], [-4.24, 4.11, 28.99], [-5.73, 3.25, 26.72], [-9.93, -0.83, 36.37], [-2.79, 3.29, 33.87], [-2.79, 4.94, 31.43], [-10.01, -0.84, 29.0], [-2.88, 3.25, 26.37]], "largest_force_eV_per_A": 0.044}, "notes_on_the_results": {"known_limit": "Against measurements of liquid metals on crystals with a gap, this method's works of separation did worse than predicting no change. They are those of ideal, clean faces, and can be many times the measured ones, above all on diamond, SiC and nitrides. Our DFT code often warns that a k-mesh, which is shifted off Γ, lacks the crystal's symmetry. For 107 bulk crystals with that warning, the HSE06 gaps were within 0.1 eV of VASP's. Its effect on the slabs is untested. "}, "run_times": ["structure search with the learned potential PET-MAD and D3 (120 atoms): 249 s on 16 vCPUs (AMD EPYC).", "r²SCAN+rVV10 potentials and edges of a bulk crystal in our DFT code (10 atoms): 14 s on 16 vCPUs (AMD EPYC).", "HSE06 band edges of a bulk crystal in our DFT code (10 atoms): 14 s on 16 vCPUs (AMD EPYC).", "r²SCAN+rVV10 relaxation of a slab in our DFT code, 3 runs (40 to 120 atoms): 56 to 639 s each on 16 vCPUs (AMD EPYC).", "r²SCAN+rVV10 single point of a slab in our DFT code, 3 runs (40 to 120 atoms): 45 to 464 s each on 16 vCPUs (AMD EPYC, Intel Xeon)."]}